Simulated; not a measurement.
{"property": "local vibrational modes of a defect", "host": "4H-SiC", "formula": "SiC", "defect": "C on a site of Si paired with N on a site of C", "symbol": "C_Si–N_C", "charge": "0", "space_group_of_the_host": "P6_3mc", "series": ["Local modes of C on a site of Si paired with another defect, in 4H-SiC", "Local modes of C_Si–N_C in 4H-SiC, by charge", "Local modes of C_Si–N_C(0) across hosts"], "method": "Every value is calculated by DFT, and not measured, in the plane-wave PAW program VASP 6.6.1, and is in the meta-GGA r²SCAN unless it's under another method's name. The cell has 96 sites, on the lattice of r²SCAN in our DFT code, with one mean-value k-point, a cutoff of 500 eV and the PAW files C_GW_new, N_GW_new and Si. Each run began with a rough one in PBEsol. The form and spin that it starts from were the lowest at this charge in HSE06, in a search of many sites, shapes and spins in our DFT code, on an earlier build, in which this charge is stable for some Fermi levels. That leaves out states whose carrier spreads into the host's bands. Such a search misses a lower form in about 4% of cases. r²SCAN relaxed that start, and moved each light atom (C#1 and N#2) by ±0.02 Å along three axes. The other force constants began as the perfect supercell's in r²SCAN, with guessed springs for new bonds. Those that a local mode needs were then calculated, by further moves along it, until at least 95% of it lay along calculated moves. That analysis is by our own code. To compare methods, the screened hybrid HSE06 and the GGAs PBEsol and RPBE were each set to relax the defect in that cell, and to move it there along the highest of those modes, up to three (only the highest of a degenerate set), allowing for a small change in their shape. All keep that one lattice. Each method's own would change its values. There is no dispersion term, spin–orbit coupling, temperature or zero-point expansion of the lattice.", "lab_check": "For modes of heavier atoms, r²SCAN passed a check against 45 measured lines in semiconductors, with none in an oxide. It found no mode for one. Its harmonic values of the rest were 2.0% off on average and 9% at worst, and its changes between defects in one host were 8% off, with the right sign in 269 of the 270 that were over 3%. HSE06 was about 2% off, and PBEsol and RPBE 3 to 4% too low. Over both H and heavier atoms, 45 isotope shifts were 4.6% off. Most of the measured lines were read in abstracts, reviews and tables, and no mode in a gap of the host's bands was among them.", "known_error": "In 95 defects in oxides, nitrides and other crystals with wide gaps, a cell of about twice this size changed local modes by 0.5% on average and 2.6% at most, but for one that relaxed otherwise. A 2×2×2 k-mesh changed those of about 120 defects by 0.2% on average and 3% at most. Harder PAW files at 950 eV changed 115 defects' modes by 0.5% on average and 7% at most. Moving every atom changed three defects' by at most 0.2%. A mode near a band's edge can count as local in one cell and not in another, and one can be missed if it's weakly localised, above all in a gap, or if it lies mostly on a displaced neighbour. Under 1,000 cm⁻¹ HSE06's values, which come from its forces, are now and then rough. ", "definitions": "A local mode here lies outside the perfect crystal's phonon bands (over 1% above their top, or in a gap and 2.5% clear of them), and has at least 30% of its kinetic energy on the light atoms and their neighbours. The defect's other atoms may have modes of their own, which are given apart, and only where they were calculated and lie over 2% above the bands. The point group is that of the atoms within about 3 Å of the defect, to 0.05 Å. Modes that it makes degenerate are given as one, at their mean, since the cell's shape and its k-points can split them, and can lower the point group too. Wavenumbers are harmonic unless they're called anharmonic, and are for each element's commonest isotope. Whether a mode shows in infrared absorption or Raman scattering isn't calculated. A light atom's force constants and own wavenumbers are with every other atom held, along its three principal axes, and aren't lines of a spectrum. Its quartiles are those of the wavenumbers among which its kinetic energy along that axis is shared once all atoms move. Inside the host's bands these are rough, since they rest mostly on the perfect crystal's force constants, and are no sharp lines. A small v is a vacancy.", "structure_in_r²SCAN": {"shape": "One C lies 0.53 Å from a 4-fold site of Si, with 3 C at 1.57 to 1.58 Å. One N lies 0.33 Å from a 4-fold site of C, with 3 Si at 1.77 Å. Those two atoms are 2.74 Å apart.", "point_group": "Cs", "atoms_Å": {"C#1": "0.000 0.000 0.000", "N#2": "2.234 1.295 -0.928", "C#3": "0.362 -1.360 -0.705", "C#4": "-0.997 0.996 -0.701", "C#5": "0.350 0.204 1.523", "Si#6": "2.019 1.172 -2.681", "Si#7": "2.016 2.906 -0.227", "Si#8": "3.521 0.298 -0.228", "C#9": "0.473 0.274 -3.301"}, "largest_force_left_eV/Å": 0.005}, "electrons_in_r²SCAN": {"net_spin_μB": 1, "moments_in_the_atoms'_spheres_μB": {"C#1": 0.41}, "least_gap_within_one_spin_at_the_k_point_eV": 1.67, "energies_of_other_net_spins_above_it_unrelaxed_eV": {"3 μB": 3.12}}, "top_of_the_host's_phonon_bands_in_r²SCAN": "956 cm⁻¹, from the force constants of a perfect cell of 160 sites. Those lack the long-range field of the longest longitudinal optical waves, which may lie higher, or in a gap. Without that field a gap among the optical bands can also close, and a mode in it then isn't listed.", "local_modes": [{"r²SCAN_wavenumber_cm⁻¹": 717, "degeneracy": 1, "lies": "in the gap between the host's phonon bands, from 627 to 740 cm⁻¹", "motion": "It's mostly a motion of other atoms, with under a tenth of its kinetic energy on C#1 and N#2.", "shares_of_its_kinetic_energy": {"C#4": 0.23, "C#3": 0.17, "C#5": 0.09}, "moves_for_a_longest_of_1": {"C#1": "0.05 -0.12 0.04", "C#3": "0.58 0.54 -0.31", "C#4": "-0.85 -0.23 0.46", "C#5": "0.51 -0.29 -0.20", "Si#7": "-0.04 0.06 -0.05", "Si#8": "-0.04 0.07 0.01", "C#9": "0.06 -0.02 0.06"}, "changes_of_bonds_with_those_moves": {"C#1–C#3": -0.29, "C#1–C#4": 0.32, "C#1–C#5": -0.15}, "by_method_cm⁻¹": {"r²SCAN": 717, "HSE06": 722, "PBEsol": 700, "RPBE": 707}, "methods'_range_as_%_of_their_mean": 3.2}, {"r²SCAN_wavenumber_cm⁻¹": 713, "degeneracy": 1, "lies": "in the gap between the host's phonon bands, from 627 to 740 cm⁻¹", "motion": "It's mostly a motion of other atoms, with under a tenth of its kinetic energy on C#1 and N#2.", "shares_of_its_kinetic_energy": {"C#3": 0.25, "C#5": 0.11, "C#4": 0.1, "C#9": 0.07}, "moves_for_a_longest_of_1": {"C#1": "0.16 0.11 0.12", "N#2": "-0.04 0.02 0.08", "C#3": "-0.32 -0.71 0.62", "C#4": "-0.62 -0.20 0.01", "C#5": "0.32 0.54 -0.20", "Si#6": "-0.13 -0.07 -0.10", "Si#7": "-0.01 0.04 -0.03", "Si#8": "0.05 -0.03 -0.02", "C#9": "0.16 0.14 0.49"}, "changes_of_bonds_with_those_moves": {"C#1–C#3": 0.38, "C#1–C#4": 0.34, "C#1–C#5": -0.22, "N#2–Si#6": 0.19}, "isotopes_in_r²SCAN": [{"change": "¹³C in place of ¹²C at C#3", "wavenumber_cm⁻¹": 702, "shift_cm⁻¹": -11.5}], "by_method_cm⁻¹": {"r²SCAN": 713, "HSE06": 720, "PBEsol": 698, "RPBE": 706}, "methods'_range_as_%_of_their_mean": 3.1}, {"r²SCAN_wavenumber_cm⁻¹": 708, "degeneracy": 1, "lies": "in the gap between the host's phonon bands, from 627 to 740 cm⁻¹", "motion": "It's mostly a motion of other atoms, with under a tenth of its kinetic energy on C#1 and N#2.", "shares_of_its_kinetic_energy": {"C#4": 0.26, "C#3": 0.24, "C#5": 0.16}, "moves_for_a_longest_of_1": {"C#1": "0.03 0.05 0.04", "N#2": "0.03 -0.06 0.02", "C#3": "-0.72 -0.04 -0.64", "C#4": "-0.06 0.53 0.85", "C#5": "0.56 -0.55 -0.08", "Si#6": "-0.04 -0.02 -0.04", "Si#8": "0.00 -0.05 -0.04", "C#9": "0.12 -0.04 0.16"}, "changes_of_bonds_with_those_moves": {"C#1–C#3": 0.21}, "by_method_cm⁻¹": {"r²SCAN": 708, "HSE06": 714, "PBEsol": 692, "RPBE": 701}, "methods'_range_as_%_of_their_mean": 3.0}], "light_atoms_in_r²SCAN": [{"atom": "C#1", "neighbours_Å": {"C#3": 1.574, "C#4": 1.574, "C#5": 1.576}, "principal_axes": [{"axis": "-0.38 0.87 0.30", "force_constant_eV/Å²": 27.4, "own_wavenumber_cm⁻¹": 788, "quartiles_cm⁻¹": [570, 890, 950]}, {"axis": "-0.43 0.13 -0.89", "force_constant_eV/Å²": 27.3, "own_wavenumber_cm⁻¹": 786, "quartiles_cm⁻¹": [560, 890, 950]}, {"axis": "0.82 0.47 -0.33", "force_constant_eV/Å²": 9.91, "own_wavenumber_cm⁻¹": 474, "quartiles_cm⁻¹": [430, 470, 500]}]}, {"atom": "N#2", "neighbours_Å": {"Si#6": 1.77, "Si#7": 1.77, "Si#8": 1.772}, "principal_axes": [{"axis": "-0.42 0.89 0.19", "force_constant_eV/Å²": 30.3, "own_wavenumber_cm⁻¹": 767, "quartiles_cm⁻¹": [770, 800, 860]}, {"axis": "-0.41 0.00 -0.91", "force_constant_eV/Å²": 29.5, "own_wavenumber_cm⁻¹": 756, "quartiles_cm⁻¹": [760, 800, 860]}, {"axis": "0.81 0.46 -0.37", "force_constant_eV/Å²": 10.7, "own_wavenumber_cm⁻¹": 457, "quartiles_cm⁻¹": [360, 440, 530]}]}], "bonds_by_method_Å": {"mean from C#1 to C#3, C#4 and C#5": {"r²SCAN": 1.575, "HSE06": 1.567, "PBEsol": 1.554, "RPBE": 1.563}, "mean from N#2 to Si#6, Si#7 and Si#8": {"r²SCAN": 1.771, "HSE06": 1.769, "PBEsol": 1.776, "RPBE": 1.778}}, "host_crystal": {"primitive_cell_Å": ["3.0779 0.0000 0.0000", "-1.5390 2.6655 0.0000", "0.0000 0.0000 10.0772"], "supercell_matrices": {"96 sites": [[4, 2, 0], [-2, 2, 0], [1, 2, 1]]}}, "run_times": ["r²SCAN relaxation, force constants and local modes, in VASP, in the small cell (96 atoms): 4,626 s on 16 vCPUs (AMD EPYC).", "HSE06 relaxation and displacements, in VASP, in the small cell (96 atoms): 2,062 s on 32 vCPUs (AMD EPYC).", "PBEsol relaxation and displacements, in VASP, in the small cell (96 atoms): 494 s on 16 vCPUs (AMD EPYC).", "RPBE relaxation and displacements, in VASP, in the small cell (96 atoms): 771 s on 16 vCPUs (AMD EPYC).", "r²SCAN single point at another spin, in VASP, in the small cell (96 atoms): 112 s on 16 vCPUs (Intel Xeon)."]}